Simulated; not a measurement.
{"property": "ideal tensile strength", "host": "AlN", "host_structure": "wurtzite", "load": "tension along [0 0 0 1]", "guest": "O on 1 of 8 N sites", "cell": "Al8N7O", "series": ["The ideal strength of wurtzite AlN in tension along [0 0 0 1], with a guest on 1 of 8 N sites", "The ideal strength of wurtzite AlN in tension along [0 0 0 1], by its share of O on N sites"], "definition": "The crystal is stretched along [0 0 0 1], which is z, with its atoms and the other five stresses relaxed. The guests form an ordered, neutral superlattice, whether or not so much would dissolve. Its planes of guests can set the peak, so a random solution's strength may be quite different. The ideal strength is the first peak of the true stress against the engineering strain, along a path that keeps the cell's periodicity and the symmetry that the load leaves. It is an upper bound for a crystal with no defects, and real ones usually fail far below it.", "method": "r²SCAN, PBEsol and RPBE each relaxed the crystal and followed its own path, in VASP 6.6.1 (a patched build), in a cell of 16 atoms with 576 k-points and Gaussian smearing of 0.1 eV. All values are from plane waves to 600 eV and the PAW datasets Al, N_GW_new and O_GW_new. Stresses were corrected for the basis's Pulay stress. An optimiser of ours relaxed whatever the load's symmetry leaves free, until what was left should change the stress by about 1% or 0.02 GPa, though a point, even the peak, can be some 6% high where the crystal is about to give way. The highest point was then nudged, within that symmetry, and relaxed again more tightly. A fall of under 2% or 0.1 GPa isn't counted as a peak. The peak is the highest calculated point, so its strain can be off by half a step, and its stress can be about 2% low. HSE06 is a single point at r²SCAN's peak, on 20 k-points. Its stress is the slope of its energy along that path, with r²SCAN's change to the finer mesh added, so it only estimates its own peak. The runs had collinear spin, from a moment on the guest. With no load, the cell was also relaxed from a shake, which lowered it by 0.13 eV and was kept. It was then relaxed with each unlike bond of the guest pulled open by 1 Å, which found nothing over 0.01 eV lower. The pure host's path, on its own usual k-mesh, was tested near its highest stress, and further back if it was unstable there. The test took the phonons by finite displacements (Phonopy), at the 8 wavevectors of a supercell of 32 atoms with 81 k-points, and long waves in every direction from the elastic constants under that stress. It misses instabilities at other wavevectors, and any that has healed by that strain. Wavevectors are in the conventional cell's reciprocal vectors. Gaps are those on the k-mesh. There is no spin–orbit coupling, zero-point motion or temperature.", "known_errors": "Values of this sort haven't been checked against measurements. In a sample of cases, a finer k-mesh with less smearing moved most peaks by under 1%, but several metals' by up to 7%. Where a curve pauses, the mesh can also decide whether that pause counts as the first peak, and so change the value severalfold. Single points in a second code, our DFT code, on the same structures gave most peak stresses within 2%, and all over 1 GPa within 6%. Where PBEsol's peak was estimated in the same way as HSE06's, as a test, it missed that functional's own by 1% at the median, but by over 10% in a few cases. With free carriers the first slope is less certain than the peak. On the finer mesh with less smearing it rose by 6% with B in Si, though it didn't move with Si in AlN.", "doubts": ["Some of these results are doubtful; see the notes after them."], "peak_stress_GPa": {"r2SCAN": 36.4, "PBEsol": 27.9, "RPBE": 23.5, "HSE06": 36.3}, "agreement": "The methods span 12.9 GPa, or 42% of their mean size.", "strain_at_the_peak_percent": {"r2SCAN": 13.6, "PBEsol": 10.0, "RPBE": 9.1}, "how_the_path_ends": {"r2SCAN": "The stress falls steeply or the crystal gives way between the peak and a strain of 14.0%.", "PBEsol": "The stress falls steeply or the crystal gives way between the peak and a strain of 10.3%. Followed on to a strain of 17.8%, it didn't climb clearly higher.", "RPBE": "The stress falls steeply or the crystal gives way between the peak and a strain of 9.4%. Followed on to a strain of 16.9%, it didn't climb clearly higher."}, "earlier_instability": "Whether a distortion that the path forbids sets in earlier wasn't tested. In r²SCAN, in the pure host, no tested phonon or long wave is clearly unstable at a strain of 15.0%, where the stress is 100% of its highest.", "pure_host_peak_stress_on_the_same_k_points_GPa": {"r2SCAN": 42.7, "PBEsol": 41.1, "RPBE": 35.5}, "change_from_the_pure_host_percent": {"r2SCAN": -14.9, "PBEsol": -32.0, "RPBE": -33.8}, "agreement_on_the_change": "The methods agree on the sign. They span 18.9 percentage points, or 70% of their mean size.", "unstrained_crystal": {"space_group": "P1 (1)", "conventional_cell_to_which_the_indices_refer_as_a_mean_over_the_supercell": {"r2SCAN": {"a_ang": 3.104, "c_ang": 5.051, "alpha": 89.12, "beta": 90.89, "gamma": 120.22}, "PBEsol": {"a_ang": 3.117, "c_ang": 5.06, "alpha": 89.99, "beta": 90.01, "gamma": 120.0}, "RPBE": {"a_ang": 3.152, "c_ang": 5.122, "gamma": 120.0}}, "volume_that_the_guest_adds_good_to_about_1_r2SCAN_ang3": 2.0, "guest_moment_r2SCAN_muB": 0.1, "structure_r2SCAN": {"cell_ang": [[0.0, 0.0, 5.051], [6.207, 0.0, -0.096], [3.084, 5.363, -0.001]], "atoms_ang": ["Al 6.173 1.800 4.791", "Al 1.596 0.863 2.459", "N 1.527 0.903 4.345", "Al 4.626 4.481 5.014", "Al 6.135 3.543 2.518", "N 4.623 4.477 1.858", "N 6.194 3.629 4.443", "Al 3.077 1.788 5.015", "Al 4.647 0.956 2.520", "N 3.080 1.793 1.859", "N 4.603 0.862 4.444", "Al 7.741 4.467 5.048", "Al 3.103 3.565 2.542", "N 7.729 4.474 1.910", "N 3.074 3.582 4.451", "O 6.330 1.712 1.607"]}}, "path_r2SCAN": {"columns": ["strain_percent", "stress_GPa", "energy_meV_per_atom", "volume_change_percent", "strain_along_x_percent", "strain_along_y_percent", "the_Al–N_bond_that_stretches_most_ang", "gap_eV", "moment_muB_per_cell"], "rows": ["0.0 | 0.0 | 0.0 | 0.0 | 0.0 | 0.0 | 1.912 | 0.0 | 0.98", "1.0 | 3.41 | 1.1 | 0.6 | -0.2 | -0.2 | 1.922 | 0.0 | 0.98", "2.5 | 8.6 | 6.9 | 1.6 | -0.5 | -0.5 | 1.939 | 0.0 | 0.97", "5.0 | 17.1 | 27.8 | 3.2 | -0.9 | -0.8 | 1.973 | 0.0 | 0.96", "7.5 | 25.0 | 61.7 | 5.1 | -1.2 | -1.1 | 2.017 | 0.0 | 0.95", "10.0 | 31.4 | 107.1 | 7.1 | -1.3 | -1.3 | 2.077 | 0.0 | 0.93", "12.5 | 35.9 | 161.0 | 9.2 | -1.5 | -1.4 | 2.146 | 0.0 | 0.9", "13.3 | 36.3 | 178.4 | 10.0 | -1.5 | -1.4 | 2.174 | 0.0 | 0.85", "13.6 | 36.4 | 187.4 | 10.4 | -1.5 | -1.4 | 2.186 | 0.0 | 0.84"]}, "path_PBEsol_strain_percent_and_stress_GPa": "0.0 0.0; 1.0 2.95; 2.5 7.54; 5.0 15.2; 7.5 22.4; 8.8 25.6; 10.0 27.9", "path_RPBE_strain_percent_and_stress_GPa": "0.0 0.01; 1.0 2.88; 2.5 7.28; 5.0 14.4; 6.2 17.8; 7.5 20.8; 8.8 23.5; 9.1 23.5", "at_the_highest_stress_r2SCAN": {"space_group": "Cm (8)", "stresses_xx_yy_zz_yz_xz_xy_GPa_tension_positive": [0.0, 0.02, 36.4, 0.0, 0.01, 0.0], "bonds_in_the_cell_with_their_lengths_unstrained_and_here_ang": ["1 Al–N: 1.91 to 2.19", "1 Al–O: 1.87 to 2.14", "1 Al–N: 1.93 to 2.20", "1 Al–N: 1.91 to 2.17", "1 Al–N: 1.93 to 2.19", "2 Al–N: 1.89 to 2.13", "1 Al–N: 1.89 to 2.12", "10 more sets", "2 Al–N: 1.94 to 1.93", "2 Al–N: 1.86 to 1.85", "2 Al–O: 2.06 to 2.04"], "structure": {"cell_ang": [[0.0, 0.0, 5.74], [6.113, 0.004, -0.086], [3.041, 5.289, 0.001]], "atoms_ang": ["Al 6.099 1.769 5.471", "Al 1.548 0.867 2.818", "N 1.521 0.882 4.940", "Al 4.563 4.418 5.723", "Al 6.058 3.502 2.862", "N 4.557 4.414 2.115", "N 6.100 3.571 5.054", "Al 3.036 1.763 5.723", "Al 4.582 0.932 2.860", "N 3.037 1.770 2.114", "N 4.542 0.862 5.055", "Al 7.628 4.409 5.743", "Al 3.062 3.515 2.900", "N 7.618 4.414 2.188", "N 3.032 3.532 5.068", "O 6.183 1.720 1.872"]}}, "gaps_there_on_HSE06's_mesh_eV": {"HSE06": 0.0, "r2SCAN": 0.0}, "notes_on_the_results": {"doubts": ["In PBEsol the cell's moment is under 0.5 μB with no load and under 0.5 at the highest stress, where r²SCAN starts with 1.0, so it may follow another magnetic state.", "In RPBE the cell's moment is under 0.5 μB with no load and under 0.5 at the highest stress, where r²SCAN starts with 1.0, so it may follow another magnetic state.", "The guest's cell distorts with no load, and only one of that distortion's orientations to the load was followed."]}, "run_times": ["r²SCAN relaxation of the crystal, in VASP, 2 runs (4 atoms): 35 to 196 s each on 16 vCPUs (AMD EPYC).", "r²SCAN relaxations of the crystal with its guest, in VASP (16 atoms): 10,299 s on 32 vCPUs (AMD EPYC).", "r²SCAN relaxation of the crystal, in VASP, 2 runs (16 atoms): 1,244 to 4,260 s each on 32 vCPUs (AMD EPYC).", "r²SCAN relaxations along the path, in VASP, 13 runs (16 atoms): 1,285 to 13,126 s each on 32 vCPUs (AMD EPYC, Intel Xeon).", "r²SCAN relaxations along the path, in VASP, 3 runs (4 atoms): 107 to 1,314 s each on 16 vCPUs (AMD EPYC, Intel Xeon).", "r²SCAN phonons and stiffness of the unstrained crystal, in VASP (32 atoms): 849 s on 32 vCPUs (AMD EPYC).", "r²SCAN phonons and stiffness of the strained crystal, in VASP (32 atoms): 765 s on 32 vCPUs (AMD EPYC).", "HSE06 single point at the peak, in VASP (16 atoms): 703 s on 32 vCPUs (AMD EPYC).", "r²SCAN single point at the peak, in VASP (16 atoms): 57 s on 32 vCPUs (Intel Xeon).", "PBEsol relaxation of the crystal, in VASP (16 atoms): 1,705 s on 32 vCPUs (AMD EPYC).", "PBEsol relaxations along the path, in VASP, 11 runs (16 atoms): 792 to 4,758 s each on 32 vCPUs (AMD EPYC, Intel Xeon).", "PBEsol relaxation of the crystal, in VASP (4 atoms): 33 s on 16 vCPUs (AMD EPYC).", "PBEsol relaxations along the path, in VASP (4 atoms): 190 s on 16 vCPUs (AMD EPYC).", "RPBE relaxation of the crystal, in VASP (16 atoms): 2,611 s on 32 vCPUs (AMD EPYC).", "RPBE relaxations along the path, in VASP, 10 runs (16 atoms): 840 to 5,417 s each on 32 vCPUs (AMD EPYC, Intel Xeon).", "RPBE relaxation of the crystal, in VASP (4 atoms): 41 s on 16 vCPUs (Intel Xeon).", "RPBE relaxations along the path, in VASP (4 atoms): 181 s on 16 vCPUs (AMD EPYC)."]}